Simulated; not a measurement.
{"formula": "FrNbBr6", "space_group": "C2/c", "property": "orbital make-up of the electronic states", "method": {"name": "r²SCAN+rVV10, with Löwdin's projections of the states", "program": "our DFT code", "known_error": "In our tests on 61 crystals, our DFT code and VASP agreed within 0.05 eV on a centre and 1 point on a share nine times in ten, but another choice of orbitals often changes a share by 10 to 60% of itself, and typically moves a centre by 0.1 eV, or by 0.3 for an early metal's d and 0.7 for a metal's p."}, "notes": ["Our DFT code projects the states on free atoms' orbitals, made orthogonal by Löwdin's method, and our own script averages over energy, so counts and shares are approximate.", "A shell's centre is the mean energy of the middle 80% of its filled states, over all its element's atoms, and its marks are the means around their 10% and 90% points. Its count includes its share of the bonds, so a formally empty shell has one too.", "Energies are from the valence-band top, and states are counted down to −17 eV. A shell may have gaps between its marks, so its centre is a mean and needn't be a level. Weight in a distant band can pull a mark far out, and the centre too.", "The shares of the highest filled and the lowest empty state are means over any states that are degenerate with them. Those within 0.3 eV can differ, since a flatter band nearby can outweigh that state.", "The rest of the states lies in shells that aren't named, such as most elements' outer s, or in no orbital, as between the atoms. Most metals' empty p shells aren't projected on, so their neighbours' counts and shares take in part of that weight.", "These states are calculated without spin–orbit coupling, which would split Br 4p.", "The remaining notes are on the crystal's structure and ground state.", "Nearly all the compounds of Fr from which the hull is built are copies of like elements' compounds, so a missing competing phase is likelier than usual.", "The gap of a halide in r²SCAN+rVV10 is typically 25 to 35% too narrow, by our tests.", "With spin–orbit coupling a gap in r²SCAN+rVV10 is usually too narrow, so it needn't be nearer the real one than the gap without."], "structure": {"cell": {"a": 12.74, "b": 6.59, "c": 12.885, "beta": 101.39}, "sites": [["Fr", "4e", 0, 0.0996, 0.25], ["Nb", "4c", 0.25, 0.25, 0], ["Br", "8f", 0.0769, 0.3973, 0.8969], ["Br", "8f", 0.1505, 0.0643, 0.5377], ["Br", "8f", 0.2141, 0.4157, 0.1668]], "relaxed_in": "r²SCAN+rVV10", "starting_structure": "a guess, made by putting other elements into another crystal's structure, with its cell estimated from like compounds, by learned potentials and a fit to DFT's volumes"}, "values": {"filled_shells": {"Nb 4d": {"electrons_per_atom": 3.6, "centre_eV": null, "lower_mark_eV": null, "upper_mark_eV": -2.0}, "Br 4p": {"electrons_per_atom": 5.3, "centre_eV": -1.51, "lower_mark_eV": -3.2, "upper_mark_eV": -0.2}}, "shares_within_0.3_eV_of_the_valence_band_top_percent": {"Br 4p": 98, "Nb 4d": 1, "the rest": 1}, "shares_within_0.3_eV_of_the_conduction_band_bottom_percent": {"Nb 4d": 68, "Br 4p": 28, "the rest": 4}, "shares_of_the_highest_filled_state_percent": {"Br 4p": 99, "the rest": 1}, "shares_of_the_lowest_empty_state_percent": {"Nb 4d": 71, "Br 4p": 21, "the rest": 8}}, "ground_state": {"method": "r²SCAN+rVV10", "program": "our DFT code", "energy_above_hull_meV_per_atom": 0, "magnetic_order": "none"}, "notes_on_the_results": {"notes": ["Part of Nb 4d lies far down, among the s bands, which pull its lower mark down to −8.9 eV, and can pull its centre too, which comes out at −2.94 eV, so neither is given as a value."]}, "run_times": {"this_property": ["Our DFT code, r²SCAN+rVV10 single point with density of states (16 atoms, 75 k-points, 500-point k-mesh for the density of states): 89 s on 16 vCPUs (Intel Xeon)."]}}